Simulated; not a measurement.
{"subject": "Diffusion of B as an interstitial along the Σ3 (111)[1-10] symmetric tilt boundary of NiAl (CsCl type)", "series": ["Interstitials diffusing along the Σ3 (111)[1-10] symmetric tilt boundary of NiAl (CsCl type), in which the moving element changes", "Diffusion of B as an interstitial along grain boundaries of NiAl (CsCl type), in which the boundary changes"], "method": "Plane-wave PAW r²SCAN, at a cutoff of 480 eV, with no spin–orbit coupling, zero-point energy, tunnelling or entropy. The periodic cell has 128 sites and one defect, 8.1 Å from its images. Its size is fixed, as are the atoms at its second boundary, 13.6 Å away. The perfect crystal's cell has 128 sites, and meshes that are about as dense. A learned potential proposed the defect's forms and the hops between them, some of several atoms at once, within about 4.5 Å of the boundary. An optimiser of ours then relaxed on r²SCAN's forces the forms that might be lowest, and the forms and saddles of the lowest routes, aiming at 0.03 eV/Å, on 6 k-points and with a Gaussian smearing of 0.25 eV. Those runs had no spin. Hops in which atoms pass from site to site in a ring round the cell, or that take an antisite about half its width from the rest of the defect, were left out. Each relaxed hop was traced from end to end, in steps that move no atom by more than about 1 Å, so a short one may have no points but its ends and its top. No frequencies were calculated. Each energy is a single point on 35 k-points, with a search for lower electronic states, extrapolated from a smearing of 0.15 eV. There the program solves a few k-points and interpolates to the rest, and the search's trials take a coarser mesh. The other methods are such single points on r²SCAN's deciding structures, on 35 k-points, scaled to their own volume of NiAl: PBEsol (360 eV, lengths × 0.9993) and RPBE (360 eV, lengths × 1.0186). Lengths, charges and moments are r²SCAN's. A route is a chain of hops that carries B on without end, at least partly along the named direction, and its migration barrier is its highest point over that defect's lowest form. Each migration barrier counts from the lowest state in its own cell, so where the boundary binds the mover it can have a higher one than the crystal and still carry more.", "known_errors": "In random cases without a gap, a second search, twice as hard and on another potential, changed the easiest direction's value by 0.03 eV on average (2% of the mean value), and by over 0.1 eV in 4 of 32, and the other direction's by 0.02 eV on average (1% of the mean value), and by over 0.1 eV in 3 of 32. In tests, mostly of metals' grain boundaries, a new search in a cell of about twice the area changed the easiest direction's value by 0.15 eV on average (8% of the mean value), and by over 0.1 eV in 7 of 12, and the other direction's by 0.13 eV on average (6% of the mean value), and by over 0.1 eV in 3 of 11. One ordered boundary or interface at 0 K isn't a real one, which is more disordered and has many routes.", "lab_check": "Too few measurements could be compared to pass or fail our migration barriers in conducting compounds. The mean error of r²SCAN was 1.56 eV for 3 loosely measured activation energies of guests in films of TiN (205% of their size, with all of ours too high). Such measurements disagree widely, and a film may have open gaps between its grains.", "clean_boundary": {"method": "r²SCAN", "crystal": "CsCl type", "sigma": 3, "disorientation_deg": 60.0, "energy_J_m2": 0.834, "excess_volume_A": 0.34, "roomiest_hole_radius_A": 1.94, "roomiest_hole_radius_in_the_bulk_A": 1.6, "repeat_in_coincidence_cells": 1, "found_by": "A search of 665 trials on interatomic potentials, ranked by the learned PET-MAD, varied the grains' slide, the boundary's number of atoms and its repeat, at the crystal's composition. r²SCAN relaxed the lowest candidates, and this is the lowest of those that ended soundly, or the simplest that ties with it."}, "doubts": ["Some of these results are doubtful; see the notes after them."], "in_the_perfect_crystal": [{"defect": "B as an interstitial", "searched": {"PET-MAD": {"starts": 27, "forms": 3, "paths": 52}, "r²SCAN": {"forms": 3, "paths": 4, "further_tops_looked_at": 18}}, "forms": [{"form": "A", "B": {"neighbours_A": {"Ni": [1.79, 1.79], "Al": [2.13, 2.13, 2.13, 2.14]}, "next_atom_beyond_those_A": 3.2, "Voronoi_volume_A3": 8.1, "Bader_charge_e": -1.79}, "over_the_lowest_form_eV": {"r²SCAN": 0.0}}, {"form": "B", "B": {"neighbours_A": {"Ni": [1.86, 1.86], "Al": [2.04, 2.04]}, "next_atom_beyond_those_A": 2.37, "Voronoi_volume_A3": 8.1}, "over_the_lowest_form_eV": {"r²SCAN": 0.11}}], "main_hops": [{"hop": 1, "between_forms": ["B", "A"], "atoms_that_move_A": [["B", 0.58]], "B_at_the_top": {"neighbours_A": {"Ni": [1.86, 1.86], "Al": [2.04, 2.04]}, "next_atom_beyond_those_A": 2.37, "Voronoi_volume_A3": 8.1}, "top": "Its higher end, as no barrier was found between the two.", "top_over_its_two_ends_eV": {"r²SCAN": [0.0, 0.11]}, "top_over_the_lowest_form_eV": {"r²SCAN": 0.11}}, {"hop": 2, "between_forms": ["A", "B"], "atoms_that_move_A": [["B", 2.92]], "B_at_the_top": {"neighbours_A": {"Ni": [1.92, 1.93, 2.0, 2.0], "Al": [1.95, 1.95]}, "next_atom_beyond_those_A": 2.98, "Voronoi_volume_A3": 7.5}, "top_over_its_two_ends_eV": {"r²SCAN": [0.26, 0.15]}, "top_over_the_lowest_form_eV": {"r²SCAN": 0.26}}], "lowest_route_in_any_direction": {"hops_in_a_repeat": 2, "repeat_A": 2.86, "highest_hop": 2, "migration_barrier_eV": {"r²SCAN": 0.26, "PBEsol": 0.15, "RPBE": 0.17}}}], "at_the_boundary": [{"defect": "B as an interstitial", "searched": {"PET-MAD": {"starts": 43, "forms": 6, "paths": 19}, "r²SCAN": {"forms": 1, "paths": 1, "further_tops_looked_at": 2}}, "forms": [{"form": "A", "B": {"height_A": 0.0, "neighbours_A": {"Al": [2.15, 2.15, 2.38, 2.41, 2.42], "Ni": [2.47, 2.47, 2.47, 2.47, 2.52, 2.53]}, "next_atom_beyond_those_A": 3.53, "Voronoi_volume_A3": 9.9, "Bader_charge_e": -1.67}, "over_the_lowest_form_eV": {"r²SCAN": 0.0}}], "main_hops": [{"hop": 1, "between_forms": ["A", "A"], "atoms_that_move_A": [["B", 4.09]], "B_at_the_top": {"height_A": 0.79, "neighbours_A": {"Ni": [1.83, 1.99, 2.02], "Al": [2.03, 2.29, 2.3]}, "next_atom_beyond_those_A": 2.82, "Voronoi_volume_A3": 9.5, "Bader_charge_e": -1.19}, "top_over_its_two_ends_eV": {"r²SCAN": [0.46, 0.46]}, "top_over_the_lowest_form_eV": {"r²SCAN": 0.46}}], "lowest_route_along_[1-10]": {"hops_in_a_repeat": 1, "repeat_A": {"[1-10]": 4.05, "[11-2]": 0.0}, "highest_hop": 1, "migration_barrier_eV": {"r²SCAN": 0.46, "PBEsol": 0.43}}, "lowest_route_along_[11-2]": {"hops_in_a_repeat": 1, "repeat_A": {"[1-10]": 2.02, "[11-2]": 3.51}, "highest_hop": 1, "migration_barrier_eV": {"r²SCAN": 0.46, "PBEsol": 0.43}}}], "result": {"in the perfect crystal": {"migration_barrier_eV": {"r²SCAN": 0.26, "PBEsol": 0.15, "RPBE": 0.17}}, "along [1-10]": {"migration_barrier_eV": {"r²SCAN": 0.46, "PBEsol": 0.43}}, "along [11-2]": {"migration_barrier_eV": {"r²SCAN": 0.46, "PBEsol": 0.43}}, "segregation_energy_eV_negative_if_bound": {"r²SCAN": -1.49, "PBEsol": -1.42}, "easiest_top_over_the_lowest_state_in_the_perfect_crystal_eV": {"r²SCAN": -1.03, "PBEsol": -0.99}, "easiest_direction_less_the_perfect_crystal_eV": {"r²SCAN": 0.21, "PBEsol": 0.28}, "agreement": "The methods agree on the sign. In r²SCAN and PBEsol the migration barrier is higher along the boundary. They span 0.07 eV, or 25% of the largest.", "with_the_segregation_energy_counted": {"about": "That difference plus the segregation energy is the change in the activation energy of the flux that this defect carries, while it's dilute and in equilibrium with the perfect crystal. A strongly bound one soon fills its sites, and then gains less. Another defect may carry more.", "easiest_direction_less_the_perfect_crystal_eV": {"r²SCAN": -1.28, "PBEsol": -1.15}, "agreement": "The methods agree on the sign. In r²SCAN and PBEsol that flux has a lower activation energy along the boundary. They span 0.13 eV, or 10% of the largest."}, "log10_rates": {"about": "The common logarithm of (kT/h) exp(−E/kT), per second, with that migration barrier as E. The prefactor is assumed, and entropies and correlation are left out, so it may be off by a few powers of ten. It's for a defect that is already there.", "at_100_C": {"easiest direction": {"r²SCAN": 6.7, "PBEsol": 7.1, "spread": 0.4}, "perfect crystal": {"r²SCAN": 9.4, "PBEsol": 10.9, "RPBE": 10.6, "spread": 1.5}}, "at_400_C": {"easiest direction": {"r²SCAN": 9.7, "PBEsol": 9.9, "spread": 0.2}, "perfect crystal": {"r²SCAN": 11.2, "PBEsol": 12.0, "RPBE": 11.9, "spread": 0.8}}}}, "structures": {"of": "B as an interstitial, at the boundary, relaxed in r²SCAN", "cell_A": [[8.0999, 0.0, 0.0], [4.05, 7.0148, 0.0], [0.0, 0.0, 27.1272]], "boundary_at_z_A": 13.56, "symbols": "Al Ni Al Al Ni Al Ni Al Al Ni Al Ni Al Al Ni Al Ni Al Al Ni Ni Al Ni Al Ni Al Ni Al Ni Al Ni Al Ni Al Ni Al Ni Al Ni Al Ni Al Ni Al Ni Al Ni Ni Al Ni Al Ni Al Ni Al Ni Al Ni Al Ni Al Ni Al Ni Al Ni Al Ni Al Ni Al Ni Al Ni Ni Al Ni Al Ni Al Ni Al Ni Al Ni Al Ni Al Ni Al Ni Al Ni Al Ni Al Ni Al Ni Al Ni Ni Al Ni Al Ni Al Ni Al Ni Al Ni Al Ni Al Ni Al Ni Al Ni Al Ni Al Ni Al Ni Al Ni B", "lowest_form_A": [[1.01, 0.58, 0.0], [5.06, 2.92, 1.18], [3.04, 1.75, 1.76], [3.04, 1.75, 25.37], [5.06, 2.92, 25.95], [3.04, 4.09, 0.0], [7.09, 6.43, 1.18], [5.06, 5.26, 1.76], [5.06, 5.26, 25.37], [7.09, 6.43, 25.95], [5.06, 0.58, 0.0], [9.11, 2.92, 1.18], [7.09, 1.75, 1.76], [7.09, 1.75, 25.37], [9.11, 2.92, 25.95], [7.09, 4.09, 0.0], [11.14, 6.43, 1.18], [9.11, 5.26, 1.76], [9.11, 5.26, 25.37], [11.14, 6.43, 25.95], [1.01, 0.58, 2.58], [5.07, 2.92, 3.51], [3.04, 1.76, 4.25], [1.01, 0.59, 5.1], [5.08, 2.93, 5.95], [3.04, 1.76, 6.69], [1.01, 0.59, 7.57], [5.08, 2.93, 8.42], [3.04, 1.76, 9.07], [1.01, 0.58, 10.02], [5.12, 2.96, 10.94], [3.05, 1.76, 11.41], [1.15, 0.67, 12.38], [5.12, 2.96, 13.56], [1.15, 0.67, 14.74], [3.05, 1.76, 15.71], [5.12, 2.96, 16.19], [1.01, 0.58, 17.11], [3.04, 1.76, 18.06], [5.08, 2.93, 18.71], [1.01, 0.59, 19.56], [3.04, 1.76, 20.43], [5.08, 2.93, 21.18], [1.01, 0.59, 22.03], [3.04, 1.76, 22.87], [5.07, 2.92, 23.61], [1.01, 0.58, 24.55], [3.04, 4.09, 2.58], [7.09, 6.43, 3.51], [5.07, 5.26, 4.28], [3.04, 4.1, 5.1], [7.09, 6.42, 5.95], [5.06, 5.27, 6.76], [3.04, 4.1, 7.57], [7.09, 6.42, 8.42], [5.08, 5.26, 9.25], [3.04, 4.11, 10.02], [7.09, 6.38, 10.94], [5.05, 5.28, 11.8], [3.04, 3.94, 12.38], [7.1, 6.38, 13.56], [3.04, 3.95, 14.74], [5.05, 5.28, 15.33], [7.09, 6.38, 16.19], [3.04, 4.11, 17.11], [5.08, 5.26, 17.88], [7.09, 6.42, 18.71], [3.04, 4.1, 19.56], [5.06, 5.27, 20.36], [7.09, 6.42, 21.18], [3.04, 4.1, 22.03], [5.07, 5.26, 22.85], [7.09, 6.43, 23.61], [3.04, 4.09, 24.55], [5.06, 0.58, 2.58], [9.11, 2.92, 3.51], [7.09, 1.76, 4.28], [5.07, 0.59, 5.1], [9.1, 2.93, 5.95], [7.09, 1.75, 6.76], [5.07, 0.59, 7.57], [9.11, 2.93, 8.42], [7.09, 1.77, 9.25], [5.08, 0.58, 10.02], [9.07, 2.96, 10.94], [7.1, 1.74, 11.79], [4.95, 0.66, 12.38], [9.05, 2.97, 13.56], [4.95, 0.66, 14.74], [7.1, 1.74, 15.34], [9.07, 2.96, 16.19], [5.08, 0.58, 17.11], [7.09, 1.77, 17.88], [9.11, 2.93, 18.71], [5.07, 0.59, 19.56], [7.09, 1.75, 20.37], [9.1, 2.93, 21.18], [5.07, 0.59, 22.03], [7.09, 1.76, 22.85], [9.11, 2.92, 23.61], [5.06, 0.58, 24.55], [7.09, 4.09, 2.57], [11.14, 6.43, 3.52], [9.12, 5.26, 4.28], [7.09, 4.09, 5.09], [11.14, 6.43, 5.98], [9.12, 5.27, 6.76], [7.09, 4.1, 7.55], [11.14, 6.43, 8.46], [9.11, 5.26, 9.25], [7.09, 4.1, 10.01], [11.15, 6.44, 11.04], [9.14, 5.28, 11.79], [7.09, 4.1, 12.37], [11.14, 6.44, 13.56], [7.09, 4.1, 14.76], [9.14, 5.28, 15.34], [11.15, 6.44, 16.08], [7.09, 4.1, 17.12], [9.11, 5.26, 17.88], [11.14, 6.43, 18.67], [7.09, 4.1, 19.58], [9.12, 5.27, 20.37], [11.14, 6.43, 21.15], [7.09, 4.09, 22.04], [9.12, 5.26, 22.85], [11.14, 6.43, 23.61], [7.09, 4.09, 24.56], [3.01, 1.78, 13.56]], "top_of_the_easiest_route_A": [[1.01, 0.58, 0.0], [5.06, 2.92, 1.18], [3.04, 1.75, 1.76], [3.04, 1.75, 25.37], [5.06, 2.92, 25.95], [3.04, 4.09, 0.0], [7.09, 6.43, 1.18], [5.06, 5.26, 1.76], [5.06, 5.26, 25.37], [7.09, 6.43, 25.95], [5.06, 0.58, 0.0], [9.11, 2.92, 1.18], [7.09, 1.75, 1.76], [7.09, 1.75, 25.37], [9.11, 2.92, 25.95], [7.09, 4.09, 0.0], [11.14, 6.43, 1.18], [9.11, 5.26, 1.76], [9.11, 5.26, 25.37], [11.14, 6.43, 25.95], [1.03, 0.59, 2.58], [5.11, 2.95, 3.52], [3.09, 1.78, 4.27], [1.08, 0.62, 5.1], [5.15, 2.97, 5.96], [3.13, 1.81, 6.75], [1.12, 0.65, 7.57], [5.19, 2.99, 8.42], [3.18, 1.84, 9.21], [1.17, 0.67, 10.03], [5.25, 3.01, 10.94], [3.23, 1.85, 11.72], [1.23, 0.64, 12.42], [5.06, 3.03, 13.54], [0.8, 0.52, 14.83], [2.86, 1.67, 15.35], [4.9, 2.79, 16.14], [0.86, 0.5, 17.15], [2.92, 1.68, 17.86], [4.94, 2.84, 18.69], [0.91, 0.52, 19.58], [2.95, 1.7, 20.36], [4.98, 2.87, 21.17], [0.95, 0.55, 22.04], [2.99, 1.72, 22.85], [5.02, 2.9, 23.61], [1.0, 0.58, 24.55], [3.05, 4.1, 2.58], [7.13, 6.45, 3.52], [5.12, 5.3, 4.28], [3.11, 4.13, 5.09], [7.18, 6.48, 5.96], [5.17, 5.32, 6.76], [3.16, 4.16, 7.55], [7.21, 6.5, 8.43], [5.2, 5.34, 9.23], [3.19, 4.18, 10.0], [7.2, 6.49, 11.01], [5.14, 5.31, 11.7], [3.15, 4.15, 12.36], [6.56, 6.13, 13.92], [2.92, 4.02, 14.75], [4.87, 5.15, 15.57], [6.95, 6.35, 16.28], [2.9, 4.01, 17.11], [4.95, 5.2, 18.0], [6.98, 6.37, 18.74], [2.94, 4.04, 19.55], [4.97, 5.21, 20.41], [7.01, 6.39, 21.19], [2.97, 4.05, 22.02], [5.01, 5.23, 22.86], [7.05, 6.41, 23.62], [3.02, 4.08, 24.55], [5.08, 0.59, 2.58], [9.15, 2.94, 3.52], [7.14, 1.79, 4.28], [5.13, 0.62, 5.09], [9.2, 2.97, 5.96], [7.19, 1.81, 6.76], [5.16, 0.64, 7.55], [9.24, 3.0, 8.43], [7.24, 1.84, 9.25], [5.2, 0.66, 9.98], [9.31, 3.03, 10.96], [7.39, 1.93, 11.74], [5.49, 0.83, 12.31], [9.13, 2.93, 13.58], [4.75, 0.4, 14.57], [6.86, 1.62, 15.27], [8.94, 2.82, 16.17], [4.92, 0.5, 17.05], [6.94, 1.67, 17.84], [8.99, 2.85, 18.69], [4.97, 0.53, 19.55], [6.99, 1.7, 20.35], [9.02, 2.87, 21.15], [5.0, 0.55, 22.02], [7.03, 1.72, 22.85], [9.07, 2.9, 23.61], [5.05, 0.58, 24.55], [7.1, 4.1, 2.57], [11.18, 6.45, 3.52], [9.17, 5.29, 4.27], [7.16, 4.13, 5.1], [11.23, 6.48, 5.96], [9.21, 5.31, 6.75], [7.2, 4.16, 7.57], [11.27, 6.51, 8.42], [9.26, 5.34, 9.21], [7.25, 4.18, 10.03], [11.31, 6.55, 10.93], [9.3, 5.37, 11.72], [7.24, 4.26, 12.42], [11.23, 6.37, 13.54], [6.93, 3.94, 14.83], [8.96, 5.15, 15.35], [10.94, 6.36, 16.14], [6.94, 4.01, 17.15], [8.99, 5.2, 17.87], [11.01, 6.37, 18.69], [6.98, 4.03, 19.58], [9.02, 5.21, 20.36], [11.05, 6.39, 21.17], [7.03, 4.05, 22.04], [9.06, 5.24, 22.85], [11.1, 6.41, 23.61], [7.08, 4.08, 24.55], [3.96, -0.07, 12.77]]}, "notes_on_the_results": {"doubts": ["For B as an interstitial, at the boundary: at its highest point in either direction the two sides have sheared by 0.4 Å, which one defect couldn't do to a wide boundary, so that barrier may depend on the cell's width.", "In RPBE, no value that counts from the lowest state at the boundary is given. Another form or spin state lies over 0.05 eV below r²SCAN's lowest there, in that method."]}, "run_times": ["search for forms and paths on the learned potential PET-MAD (129 atoms): 647 s on 16 vCPUs (Intel Xeon).", "r²SCAN relaxations of forms, paths and saddles in the DFT code, 17 runs (129 atoms): 146 to 2,051 s each on 8 vCPUs (AMD EPYC, Intel Xeon).", "search for forms and paths on the learned potential PET-MAD, 14 runs (129 atoms): 3 to 997 s each on 8 vCPUs (AMD EPYC, Intel Xeon).", "r²SCAN single point, with a search for lower electronic states, in the DFT code, 5 runs (129 atoms): 34 to 45 s each on one H100.", "PBEsol stresses of the perfect crystal, for its lattice, in the DFT code (2 atoms): 5 s on 16 vCPUs (AMD EPYC).", "PBEsol single point, with a search for lower electronic states, in the DFT code, 2 runs (129 atoms): 202 to 483 s each on 16 vCPUs (AMD EPYC, Intel Xeon).", "RPBE stresses of the perfect crystal, for its lattice, in the DFT code (2 atoms): 7 s on 16 vCPUs (AMD EPYC).", "RPBE single point, with a search for lower electronic states, in the DFT code, 2 runs (129 atoms): 182 to 226 s each on 16 vCPUs (AMD EPYC, Intel Xeon).", "r²SCAN single point, with a search for lower electronic states, in the DFT code, 2 runs (128 atoms): 32 to 71 s each on one H200.", "PBEsol single point, with a search for lower electronic states, in the DFT code, 2 runs (128 atoms): 18 to 24 s each on one H200.", "RPBE single point, with a search for lower electronic states, in the DFT code (128 atoms): 21 s on one H200.", "PBEsol single point, with a search for lower electronic states, in the DFT code, 2 runs (129 atoms): 19 to 23 s each on one H100.", "RPBE single point, with a search for lower electronic states, in the DFT code, 3 runs (128 to 129 atoms): 17 to 22 s each on one H100."]}